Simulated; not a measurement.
{"series": "Local modes of Mg_Si–S_C in 4H-SiC, by charge", "what_changes": "the charge", "about": "These values are gathered from the members' own records, and the series may have further members that aren't given here. A pair of members is compared in the methods that have both. The methods disagree on it if two put it in opposite orders, each by more than any stated margin, and it's otherwise too close to tell if one is within that margin. Signs are counted likewise. A percentage is null where the mean size is within the margin. Agreement between methods doesn't show that they're right.", "quantities": [{"quantity": "the harmonic wavenumber of the highest local vibrational mode of the defect's light atoms and their neighbours, in cm⁻¹", "methods_and_checks": ["Plane-wave PAW DFT in VASP, by finite displacements, in cells of 64 to 224 sites. Each method relaxes the defect itself, on one fixed lattice. A mode counts as local only outside the host's phonon bands, so a defect with none may still vibrate faster than one whose mode lies in a gap between them. Another method's value is for the mode that is highest in r²SCAN, though it may not be that method's own highest. It's r²SCAN's value times their ratio, which may be from a smaller cell or fewer k-points. A small v is a vacancy. For modes of heavier atoms, r²SCAN passed a check against 45 measured lines in semiconductors, with none in an oxide. It found no mode for one. Its harmonic values of the rest were 2.0% off on average and 9% at worst, and its changes between defects in one host were 8% off, with the right sign in 269 of the 270 that were over 3%. HSE06 was about 2% off, and PBEsol and RPBE 3 to 4% too low."], "members": [{"member": "0", "note": "In r²SCAN it lies 2% above the host's phonon bands, but so near them that the longest longitudinal optical waves, which the cell lacks, may reach it. It's mostly a motion of the atoms about the light ones.", "r²SCAN": 978.0, "HSE06": 983.0, "PBEsol": 963.0, "RPBE": 969.0}, {"member": "+1", "note": "In r²SCAN it lies in the gap between the host's phonon bands, from 627 to 740 cm⁻¹. It's mostly a motion of the atoms about the light ones. A small gap between its levels may soften it.", "r²SCAN": 697.0}]}]}